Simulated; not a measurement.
{"formula": "Ba2Al2O5", "space_group": "Imma", "property": "phonon spectrum", "method": {"name": "harmonic phonons by finite displacements in r²SCAN", "program": "Our DFT code for the forces and phonopy 4.13 for the interpolation, with our own scripts for the force constants and sums", "known_error": "In our tests of r²SCAN, 11 of 136 crystals with a measured structure had an imaginary mode, and in 7 crystals whose lowest mode was at 20i to 73i cm⁻¹, VASP's lay within 9 cm⁻¹ of it."}, "notes": ["The force constants are from frozen waves at 5 distinct wavevectors, on a superlattice that is at least 11 Å across.", "The LO–TO splitting is from Born charges and ε∞ found by perturbation theory in our DFT code with r²SCAN.", "The optical frequencies at Γ are without the shift of the longitudinal modes.", "The zone's boundary is listed only where a wave doubles the cell.", "The dispersion's lines are in the reciprocal axes of the conventional cell, and run from Γ up to the wave that doubles the primitive cell. A point with * is interpolated, which is least sure for the lowest branches, and can make a real mode imaginary. At ζ = 0 the longitudinal modes have their shift for that direction.", "A negative frequency is an imaginary one.", "Wavevectors q are in the reciprocal axes of the conventional cell. After ≡ comes the shortest equivalent one.", "The remaining notes are on the crystal's structure and ground state.", "The gap in r²SCAN is typically 20 to 30% too narrow, by our tests."], "caution": "Some of these results are doubtful; see the notes after them.", "values": {"has_imaginary_modes": true, "most_imaginary_frequency_cm-1": -87, "most_imaginary_at": "q = (0, 0, 1) ≡ (0, 1, 0)", "highest_frequency_cm-1": 939, "optical_frequencies_at_gamma_cm-1": [-86, 79, 108, 109, 109, 124, 130, 136, 138, 138, 146, 165, 172, 173, 182, 207, 211, 211, 229, 240, 256, 264, 275, 283, 295, 300, 314, 354, 354, 376, 383, 383, 385, 396, 397, 415, 428, 429, 456, 471, 487, 488, 496, 512, 591, 647, 700, 752, 767, 889, 927], "highest_longitudinal_frequency_at_gamma_cm-1": 939, "frequencies_at_zone_boundary_cm-1": {"q = (0, 0, 1) ≡ (0, 1, 0)": [-87, 33, 71, 94, 94, 101, 109, 116, 117, 124, 130, 131, 138, 146, 179, 182, 186, 197, 216, 223, 228, 233, 248, 249, 255, 274, 291, 295, 296, 302, 326, 359, 364, 380, 389, 396, 399, 402, 410, 419, 456, 477, 486, 487, 488, 502, 574, 591, 662, 699, 748, 826, 889, 926], "q = (1/2, 0, 1/2)": [-17, 81, 83, 101, 106, 107, 107, 115, 117, 122, 124, 155, 156, 158, 184, 186, 197, 221, 231, 235, 246, 248, 253, 272, 296, 299, 301, 307, 332, 336, 355, 360, 382, 390, 391, 395, 396, 412, 423, 424, 432, 442, 445, 483, 501, 537, 553, 561, 687, 688, 749, 757, 923, 924], "q = (1/2, 1/2, 0)": [46, 46, 86, 86, 102, 102, 117, 117, 128, 128, 138, 138, 145, 145, 170, 170, 211, 211, 234, 234, 240, 240, 264, 264, 292, 292, 295, 295, 328, 328, 359, 359, 374, 374, 388, 388, 416, 416, 429, 429, 449, 449, 467, 467, 499, 499, 561, 561, 673, 673, 762, 762, 930, 930], "q = (0, 1/2, 1/2)": [63, 75, 78, 84, 89, 108, 114, 120, 123, 128, 130, 136, 143, 148, 150, 167, 183, 205, 206, 229, 238, 239, 243, 256, 259, 289, 290, 299, 320, 325, 328, 360, 384, 390, 401, 402, 408, 423, 429, 434, 435, 452, 461, 495, 496, 510, 533, 587, 673, 711, 753, 767, 889, 935]}, "dispersion_cm-1": {"(ζ, 0, 0)": {"ζ = 0": [-86, 0, 0, 0, 79, 108, 109, 109, 124, 130, 136, 138, 138, 146, 172, 173, 181, 207, 208, 211, 229, 240, 256, 256, 264, 283, 295, 300, 314, 350, 353, 354, 376, 383, 383, 385, 396, 415, 424, 428, 429, 471, 487, 488, 496, 512, 544, 591, 647, 700, 752, 767, 924, 927], "ζ = 1/2*": [30, 74, 81, 86, 93, 101, 117, 119, 127, 128, 135, 141, 142, 149, 163, 176, 211, 215, 229, 236, 239, 243, 264, 264, 280, 292, 301, 302, 316, 348, 351, 353, 371, 379, 381, 396, 405, 422, 432, 432, 447, 453, 455, 475, 492, 507, 548, 573, 669, 679, 752, 770, 928, 931], "ζ = 1": [-87, 33, 71, 94, 94, 101, 109, 116, 117, 124, 130, 131, 138, 146, 179, 182, 186, 197, 216, 223, 228, 233, 248, 249, 255, 274, 291, 295, 296, 302, 326, 359, 364, 380, 389, 396, 399, 402, 410, 419, 456, 477, 486, 487, 488, 502, 574, 591, 662, 699, 748, 826, 889, 926]}, "(0, ζ, 0)": {"ζ = 0": [-86, 0, 0, 0, 79, 108, 109, 112, 124, 130, 136, 138, 146, 165, 172, 173, 182, 186, 211, 211, 229, 240, 244, 260, 264, 275, 283, 295, 300, 314, 353, 354, 376, 383, 385, 388, 396, 397, 415, 428, 456, 471, 487, 488, 489, 496, 574, 591, 647, 700, 752, 825, 889, 927], "ζ = 1/2*": [-87, 13, 46, 62, 89, 103, 109, 112, 119, 130, 136, 137, 146, 156, 173, 176, 182, 191, 211, 220, 226, 245, 249, 255, 257, 259, 287, 295, 302, 321, 331, 356, 370, 382, 387, 392, 398, 402, 409, 425, 456, 473, 486, 489, 490, 498, 574, 591, 654, 699, 750, 826, 889, 926], "ζ = 11/12*": [-87, 33, 70, 94, 94, 100, 109, 115, 116, 128, 130, 131, 138, 146, 179, 182, 186, 197, 216, 223, 228, 235, 248, 250, 255, 272, 291, 296, 297, 302, 326, 358, 364, 380, 389, 395, 399, 402, 409, 419, 456, 477, 486, 487, 489, 502, 574, 591, 662, 699, 748, 826, 889, 926], "ζ = 1": [-87, 33, 71, 94, 94, 101, 109, 116, 117, 124, 130, 131, 138, 146, 179, 182, 186, 197, 216, 223, 228, 233, 248, 249, 255, 274, 291, 295, 296, 302, 326, 359, 364, 380, 389, 396, 399, 402, 410, 419, 456, 477, 486, 487, 488, 502, 574, 591, 662, 699, 748, 826, 889, 926]}, "(0, 0, ζ)": {"ζ = 0": [-86, 0, 0, 0, 79, 108, 109, 109, 124, 130, 136, 138, 138, 146, 165, 172, 182, 207, 208, 211, 229, 240, 256, 256, 275, 283, 295, 300, 314, 351, 354, 364, 376, 383, 383, 385, 396, 397, 428, 429, 456, 457, 487, 488, 496, 508, 512, 591, 692, 700, 752, 767, 889, 939], "ζ = 1/2*": [69, 75, 80, 82, 89, 109, 114, 120, 120, 129, 130, 136, 146, 147, 149, 167, 183, 205, 207, 228, 238, 240, 244, 254, 268, 268, 297, 312, 312, 312, 339, 368, 372, 392, 399, 403, 409, 421, 431, 433, 442, 444, 463, 482, 503, 515, 530, 587, 675, 711, 749, 769, 889, 935], "ζ = 1": [-87, 33, 71, 94, 94, 101, 109, 116, 117, 124, 130, 131, 138, 146, 179, 182, 186, 197, 216, 223, 228, 233, 248, 249, 255, 274, 291, 295, 296, 302, 326, 359, 364, 380, 389, 396, 399, 402, 410, 419, 456, 477, 486, 487, 488, 502, 574, 591, 662, 699, 748, 826, 889, 926]}}, "density_of_states": {"bin_width_cm-1": 50, "percent_of_modes": [2, 7, 15, 6, 11, 8, 6, 11, 9, 7, 4, 2, 0, 3, 1, 3, 0, 1, 3], "percent_imaginary": 0.2}, "mean_frequency_cm-1": null, "zero_point_energy_meV_per_atom": null, "vibrational_entropy_J_per_K_mol_atoms": null, "isochoric_heat_capacity_J_per_K_mol_atoms": null}, "structure": {"cell": {"a": 5.687, "b": 14.811, "c": 5.812}, "sites": [["Ba", "8h", 0, 0.1184, 0.5072], ["Al", "4a", 0, 0, 0], ["Al", "4e", 0, 0.25, 0.0748], ["O", "4c", 0.25, 0.25, 0.25], ["O", "8g", 0.25, 0.0063, 0.25], ["O", "8h", 0, 0.1399, 0.9576]], "relaxed_in": "r²SCAN", "starting_structure": "a guess, made by putting other elements into a known structure and scaling its cell"}, "ground_state": {"method": "r²SCAN", "program": "our DFT code", "energy_above_hull_meV_per_atom": 141, "magnetic_order": "none"}, "notes_on_the_results": {"notes": ["There are imaginary modes at 3 of the 5 wavevectors that were calculated. The lowest calculated mode is 87i cm⁻¹ at the zone-boundary point q = (0, 0, 1) ≡ (0, 1, 0). It has 100% of its kinetic energy on O. O moves furthest. So the crystal would distort at 0 K, unless zero-point motion prevents it. Heat can make such a structure stable, which harmonic phonons can't show.", "The sums over the modes don't count as values, since they need every mode to be real. With every imaginary mode, which is 0.2% of all, taken as a real one of the same size, the sums over the zone give a mean frequency of 336 cm⁻¹, a zero-point energy of 62.5 meV per atom, and at 298 K an entropy of 21.7 and a heat capacity of 19.6 J/(K·mol of atoms). The lowest gap in the spectrum runs from 591 to 647 cm⁻¹.", "The remaining notes are on the crystal's structure and ground state.", "The crystal's relaxation began in space group Ima2 with 18 atoms in the primitive cell, and ended within 0.03 Å of the higher symmetry of space group Imma."]}, "run_times": {"this_property": ["Our DFT code, r²SCAN single point (18 atoms, 72 k-points): 15 s on 4 vCPUs (AMD EPYC).", "Our DFT code, r²SCAN single point, 80 runs: from 8 s (18 atoms, 72 k-points) to 24 s (36 atoms, 36 k-points) on 16 vCPUs (AMD EPYC), summing to 22 min.", "Our DFT code, r²SCAN DFPT permittivity and Born charges with their ground state (18 atoms, 36 k-points, further k-points of its own for the field's response): 14 s on 16 vCPUs (AMD EPYC).", "phonopy, phonon spectrum and thermal properties from given force constants (18 atoms): 7 s on 4 vCPUs (AMD EPYC).", "phonopy, phonon density of states from given force constants (18 atoms): 4 s on 4 vCPUs (AMD EPYC).", "phonopy, phonon dispersion from given force constants (18 atoms): 2 s on 4 vCPUs (AMD EPYC).", "Together these used 6.0 vCPU-hours."]}}